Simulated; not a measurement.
{"material": "amorphous Si₄₄Ta₄₀La₁₆ oxynitride with 9% N", "family": "silicate, aluminate and oxynitride glasses", "design": {"Al": 0, "Mg": 0, "Sr": 0, "La": 16, "Y": 0, "Sc": 0, "Ta": 40, "Ti": 0, "nitrogen": 9}, "nominal_atomic_percent": {"Si": 14.53, "Ta": 13.21, "La": 5.28, "O": 60.95, "N": 6.03}, "method": "One small cell of this glass, which a learned potential quenched from the melt. r²SCAN in the DFT code relaxed the atoms without spin, in a cell whose volume the potential had set, and HSE06 was run on the result. A gap lies between a cell's highest filled and lowest empty levels at Γ, so tail and defect states count. The formation energy is from the elements' crystals and O₂ and N₂ molecules, with no correction. The quench is many orders of magnitude faster than any real melt's, and the glass has no hydrogen or pores, so a deposited film may be denser or lighter. This composition may crystallise, unmix or lose nitrogen when it is really melted.", "check_against_measurements": "None of these values has been checked against measurements.", "atoms_in_the_cell": {"La": 4, "N": 5, "O": 50, "Si": 12, "Ta": 11}, "shows_crystalline_order": false, "formation_energy_ev_per_atom": -2.85, "r2scan_gap_ev": 3.574, "hse06_gap_ev": 4.512, "relaxation": {"converged": true, "steps": 11, "energy_change_ev": -0.326, "largest_force_left_ev_per_angstrom": 0.05}, "structure_from_the_learned_potential": {"cubic_cell_side_angstrom": 10.675, "positions_angstrom": {"La": [[3.213, 9.267, 0.307], [7.766, 8.2, 7.094], [2.147, 5.376, 10.433], [9.934, 8.324, 1.04]], "N": [[0.456, 8.869, 3.59], [0.352, 1.438, 3.227], [3.878, 2.044, 2.806], [6.51, 5.922, 10.542], [1.595, 10.597, 5.528]], "O": [[1.649, 9.096, 7.74], [10.191, 10.372, 0.292], [8.125, 7.244, 4.682], [9.543, 9.252, 5.477], [4.011, 10.285, 3.99], [10.587, 5.79, 0.507], [2.297, 10.494, 2.087], [3.769, 4.863, 3.513], [9.516, 8.232, 9.027], [9.692, 1.247, 6.246], [8.237, 4.728, 1.518], [6.599, 6.513, 2.446], [10.149, 7.027, 6.684], [8.6, 2.697, 3.707], [6.272, 9.582, 6.121], [10.526, 3.841, 2.284], [7.652, 3.116, 6.117], [9.811, 6.458, 2.844], [7.489, 3.565, 8.816], [2.719, 3.194, 8.978], [3.66, 5.418, 6.16], [9.091, 1.878, 1.242], [3.507, 0.628, 10.01], [7.512, 0.133, 0.069], [9.193, 1.442, 9.229], [1.342, 7.844, 10.146], [5.966, 7.452, 8.641], [1.432, 1.821, 0.177], [3.97, 7.035, 10.464], [3.884, 10.549, 7.041], [6.932, 1.111, 7.532], [2.916, 8.088, 5.452], [9.904, 3.774, 7.575], [5.69, 0.043, 2.021], [1.693, 3.824, 6.426], [5.901, 1.196, 4.526], [7.079, 4.825, 4.288], [7.511, 5.884, 7.227], [7.922, 9.025, 1.922], [4.443, 2.423, 6.516], [9.575, 4.697, 5.138], [5.778, 8.762, 0.324], [1.123, 5.885, 8.23], [5.458, 6.909, 4.7], [5.544, 4.117, 1.723], [0.994, 6.205, 4.947], [4.804, 4.669, 8.368], [1.709, 0.97, 8.139], [2.766, 3.729, 1.404], [3.07, 7.672, 2.987]], "Si": [[4.091, 3.718, 2.393], [9.037, 0.778, 0.031], [6.698, 5.254, 1.41], [2.373, 1.644, 9.482], [8.227, 3.83, 4.819], [6.784, 9.831, 1.153], [9.781, 5.199, 1.774], [6.871, 6.417, 4.051], [9.75, 2.423, 2.608], [5.562, 7.311, 10.192], [4.927, 0.763, 3.299], [2.267, 10.498, 7.1]], "Ta": [[2.401, 9.226, 4.018], [3.631, 6.488, 4.576], [6.594, 5.173, 8.65], [0.518, 7.746, 8.406], [0.227, 5.009, 6.538], [5.569, 0.593, 6.349], [10.181, 7.438, 4.577], [1.967, 1.685, 2.025], [8.558, 2.312, 7.643], [3.493, 3.804, 7.188], [10.502, 0.175, 4.917]]}}, "structure_relaxed_by_dft": {"cubic_cell_side_angstrom": 10.675, "positions_angstrom": {"La": [[3.237, 9.307, 0.16], [7.789, 8.176, 7.074], [2.152, 5.4, 10.456], [9.918, 8.32, 1.027]], "N": [[0.468, 8.889, 3.63], [0.38, 1.414, 3.191], [3.87, 2.045, 2.797], [6.542, 5.927, 10.548], [1.587, 10.601, 5.572]], "O": [[1.66, 9.144, 7.798], [10.133, 10.373, 0.303], [8.111, 7.261, 4.704], [9.605, 9.216, 5.584], [3.982, 10.313, 4.041], [10.602, 5.784, 0.541], [2.335, 10.494, 2.029], [3.793, 4.906, 3.431], [9.548, 8.17, 9.026], [9.664, 1.214, 6.242], [8.259, 4.724, 1.527], [6.59, 6.499, 2.451], [10.206, 6.992, 6.681], [8.629, 2.681, 3.725], [6.214, 9.559, 6.09], [10.544, 3.848, 2.314], [7.671, 3.122, 6.118], [9.804, 6.467, 2.858], [7.452, 3.539, 8.796], [2.711, 3.252, 9.008], [3.614, 5.416, 6.11], [9.07, 1.901, 1.257], [3.503, 0.714, 10.015], [7.466, 0.172, 0.091], [9.146, 1.444, 9.247], [1.36, 7.831, 10.152], [6.009, 7.439, 8.643], [1.378, 1.845, 0.163], [3.999, 7.036, 10.446], [3.872, 10.563, 7.122], [6.909, 1.085, 7.482], [2.932, 8.088, 5.424], [9.877, 3.761, 7.591], [5.68, 0.016, 2.068], [1.658, 3.82, 6.437], [5.886, 1.205, 4.535], [7.117, 4.828, 4.266], [7.583, 5.878, 7.275], [7.902, 9.009, 1.88], [4.343, 2.436, 6.507], [9.61, 4.681, 5.142], [5.75, 8.791, 0.301], [1.125, 5.87, 8.262], [5.458, 6.889, 4.703], [5.558, 4.098, 1.696], [1.033, 6.233, 4.893], [4.815, 4.703, 8.287], [1.693, 1.036, 8.152], [2.778, 3.706, 1.373], [3.08, 7.687, 2.945]], "Si": [[4.099, 3.705, 2.359], [8.994, 0.794, 0.058], [6.717, 5.243, 1.416], [2.351, 1.707, 9.494], [8.251, 3.826, 4.823], [6.76, 9.841, 1.161], [9.798, 5.196, 1.801], [6.888, 6.419, 4.049], [9.774, 2.425, 2.61], [5.592, 7.312, 10.192], [4.905, 0.766, 3.309], [2.255, 10.545, 7.143]], "Ta": [[2.435, 9.166, 3.973], [3.629, 6.454, 4.567], [6.601, 5.183, 8.639], [0.539, 7.747, 8.409], [0.19, 4.985, 6.585], [5.538, 0.537, 6.316], [10.231, 7.412, 4.576], [1.968, 1.652, 1.985], [8.513, 2.283, 7.651], [3.457, 3.815, 7.202], [10.516, 0.129, 4.963]]}}, "run_times": ["a learned potential's quench at 7 K/ps in LAMMPS, 4 melts to a run, 4 runs (400 atoms): 3,141 to 3,198 s each on 4 vCPUs (AMD EPYC).", "a learned potential's quench of 6 small cells in LAMMPS (82 atoms): 239 s on 4 vCPUs (AMD EPYC).", "r²SCAN relaxation, 6 runs (81 to 82 atoms): 103 to 254 s each on 16 vCPUs (Intel Xeon).", "r²SCAN single point, 6 runs (81 to 82 atoms): 5 to 16 s each on 16 vCPUs (AMD EPYC, Intel Xeon).", "HSE06 single point, 6 runs (81 to 82 atoms): 23 to 39 s each on 16 vCPUs (Intel Xeon)."]}